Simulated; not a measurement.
{"material": "amorphous Al₄₇Y₄₁Si₁₂ oxide", "family": "silicate, aluminate and oxynitride glasses", "design": {"Al": 47, "Mg": 0, "Sr": 0, "La": 0, "Y": 41, "Sc": 0, "Ta": 0, "Ti": 0, "nitrogen": 0}, "nominal_atomic_percent": {"Al": 18.36, "Y": 16.02, "Si": 4.69, "O": 60.94}, "method": "One small cell of this glass, which a learned potential quenched from the melt. r²SCAN in the DFT code relaxed the atoms without spin, in a cell whose volume the potential had set, and HSE06 was run on the result. A gap lies between a cell's highest filled and lowest empty levels at Γ, so tail and defect states count. The formation energy is from the elements' crystals and O₂ and N₂ molecules, with no correction. The quench is many orders of magnitude faster than any real melt's, and the glass has no hydrogen or pores, so a deposited film may be denser or lighter. This composition may crystallise or unmix when it is really melted.", "check_against_measurements": "None of these values has been checked against measurements.", "atoms_in_the_cell": {"Al": 15, "O": 48, "Si": 3, "Y": 13}, "shows_crystalline_order": false, "formation_energy_ev_per_atom": -3.391, "r2scan_gap_ev": 4.534, "hse06_gap_ev": 5.557, "relaxation": {"converged": true, "steps": 20, "energy_change_ev": -0.204, "largest_force_left_ev_per_angstrom": 0.027}, "structure_from_the_learned_potential": {"cubic_cell_side_angstrom": 10.045, "positions_angstrom": {"Al": [[1.273, 7.457, 0.075], [8.814, 5.791, 7.373], [4.077, 3.658, 5.777], [6.261, 5.962, 9.135], [3.296, 4.7, 0.027], [9.213, 1.277, 7.882], [0.536, 8.443, 7.226], [3.705, 7.132, 4.22], [8.039, 3.446, 0.239], [3.187, 2.39, 3.061], [7.121, 8.642, 3.83], [2.29, 9.81, 2.488], [1.07, 3.57, 7.013], [8.109, 6.869, 1.251], [1.64, 4.637, 4.222]], "O": [[7.675, 4.72, 6.528], [9.39, 9.567, 7.875], [4.972, 1.782, 9.127], [6.342, 0.008, 7.818], [6.008, 9.54, 4.985], [0.631, 9.516, 3.044], [1.568, 3.27, 2.477], [8.568, 9.253, 4.813], [8.941, 1.739, 3.494], [3.378, 8.595, 3.22], [2.302, 6.225, 4.859], [8.264, 2.053, 9.14], [0.832, 1.868, 7.59], [6.99, 6.903, 4.989], [7.18, 2.706, 1.583], [7.407, 6.772, 8.048], [2.804, 4.088, 6.962], [5.009, 2.213, 3.252], [2.484, 6.204, 0.558], [5.136, 5.101, 5.967], [4.287, 3.802, 1.121], [5.112, 2.256, 6.057], [6.931, 4.334, 9.234], [6.825, 10.042, 2.574], [6.383, 6.963, 0.555], [0.236, 5.553, 3.578], [0.729, 3.426, 5.241], [8.246, 1.661, 6.413], [2.491, 1.04, 4.084], [3.257, 3.803, 4.223], [9.523, 7.196, 6.486], [4.706, 6.394, 2.981], [2.08, 3.342, 9.833], [3.144, 1.15, 1.621], [4.455, 5.727, 8.967], [2.132, 8.915, 0.769], [4.104, 7.769, 5.828], [3.61, 10.02, 7.804], [0.112, 4.789, 7.798], [1.625, 7.644, 8.348], [7.809, 5.221, 1.763], [9.612, 7.351, 0.44], [0.567, 1.395, 0.738], [4.895, 9.465, 0.032], [8.274, 7.905, 2.669], [1.314, 9.129, 5.808], [9.655, 3.796, 0.867], [6.954, 4.207, 4.235]], "Si": [[0.982, 2.98, 0.96], [5.0, 0.199, 8.643], [6.673, 5.349, 5.407]], "Y": [[5.762, 4.562, 2.393], [0.323, 1.003, 4.998], [8.979, 0.18, 1.922], [2.324, 0.903, 9.486], [3.831, 9.902, 5.528], [6.62, 2.68, 7.675], [3.16, 6.356, 7.14], [4.237, 7.635, 1.158], [5.446, 1.368, 1.304], [6.808, 1.533, 4.441], [7.504, 8.613, 6.704], [0.095, 7.653, 4.26], [8.975, 3.937, 3.117]]}}, "structure_relaxed_by_dft": {"cubic_cell_side_angstrom": 10.045, "positions_angstrom": {"Al": [[1.195, 7.306, 0.156], [8.941, 5.895, 7.414], [4.123, 3.609, 5.748], [6.215, 6.043, 9.091], [3.364, 4.646, 9.998], [9.11, 1.379, 7.796], [0.5, 8.587, 7.281], [3.722, 7.119, 4.337], [8.05, 3.568, 0.268], [3.217, 2.371, 3.082], [7.133, 8.681, 3.751], [2.308, 9.814, 2.725], [1.09, 3.647, 6.873], [8.048, 6.8, 1.233], [1.702, 4.699, 4.11]], "O": [[7.961, 4.715, 6.519], [9.329, 9.677, 7.926], [5.505, 1.609, 9.04], [5.75, 9.371, 7.627], [5.949, 9.46, 4.881], [0.602, 9.643, 3.132], [1.645, 3.246, 2.427], [8.522, 9.275, 4.769], [8.939, 1.807, 3.617], [3.371, 8.56, 3.347], [2.308, 6.199, 4.91], [8.341, 2.349, 8.991], [0.624, 1.976, 7.242], [7.06, 6.823, 5.038], [7.364, 2.511, 1.519], [7.46, 6.777, 8.044], [2.844, 4.051, 6.89], [5.054, 2.296, 3.167], [2.504, 6.128, 0.531], [5.378, 4.859, 6.092], [4.447, 3.773, 0.974], [5.063, 2.134, 6.005], [6.916, 4.446, 9.258], [6.807, 10.033, 2.514], [6.314, 6.996, 0.553], [0.331, 5.651, 3.421], [0.739, 3.541, 5.099], [7.924, 1.548, 6.463], [2.589, 1.056, 4.188], [3.341, 3.855, 4.165], [9.554, 7.319, 6.51], [4.685, 6.372, 3.053], [2.12, 3.351, 9.783], [3.136, 1.052, 1.716], [4.417, 5.737, 8.87], [2.004, 8.706, 1.03], [4.041, 7.684, 5.981], [3.415, 0.382, 7.896], [0.442, 5.078, 7.667], [1.586, 7.887, 8.499], [7.737, 5.113, 1.697], [9.536, 7.101, 0.34], [0.559, 1.424, 0.706], [4.519, 9.53, 0.024], [8.242, 7.834, 2.645], [1.341, 9.191, 5.872], [9.724, 3.85, 0.873], [7.066, 4.153, 4.245]], "Si": [[1.041, 2.998, 0.895], [4.878, 0.176, 8.615], [6.848, 5.267, 5.452]], "Y": [[5.712, 4.506, 2.485], [0.439, 1.089, 5.02], [8.931, 0.432, 1.981], [2.231, 0.39, 9.748], [3.907, 9.874, 5.744], [6.605, 2.945, 7.623], [2.882, 6.325, 7.203], [4.16, 7.589, 1.246], [5.483, 1.368, 1.253], [6.771, 1.51, 4.48], [7.463, 8.591, 6.657], [0.061, 7.71, 4.266], [9.055, 3.987, 3.11]]}}, "run_times": ["a learned potential's quench at 7 K/ps in LAMMPS, 4 melts to a run, 4 runs (402 atoms): 3,063 to 4,642 s each on 4 vCPUs (AMD EPYC).", "a learned potential's quench of 6 small cells in LAMMPS (82 atoms): 174 s on 4 vCPUs (AMD EPYC).", "r²SCAN relaxation, 6 runs (79 to 82 atoms): 22 to 71 s each on 16 vCPUs (AMD EPYC, Intel Xeon).", "r²SCAN single point, 6 runs (79 to 82 atoms): 6 to 9 s each on 16 vCPUs (AMD EPYC, Intel Xeon).", "HSE06 single point, 6 runs (79 to 82 atoms): 18 to 41 s each on 16 vCPUs (AMD EPYC, Intel Xeon)."]}